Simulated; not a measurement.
{"formula": "SrZr2F10", "space_group": "C2/c", "property": "elastic stiffness", "method": {"name": "r²SCAN, from the stresses under strains of about 1% with the atoms relaxed, at 0 K", "program": "dft", "known_error": "In our tests of r²SCAN on semiconductors and insulators without moments, the bulk modulus was typically 6% from the measured one (167 crystals), and the shear modulus 4%, mostly too high (57)."}, "notes": ["The constants are the independent ones, in Voigt's notation, with x along a and y in the plane of a and b.", "The first three moduli are a polycrystal's, as Hill's means of Reuss's and Voigt's bounds, and they give the sound speeds and the Debye temperature. The hydrostatic bulk modulus is a single crystal's, in the limit of zero pressure. The minimum conductivity is Cahill's estimate of what vibrations alone would carry in the same solid fully disordered, at high temperature, and isn't the crystal's.", "An elastically stable crystal can still have unstable vibrations.", "The remaining notes are on the crystal's structure and ground state.", "The gap of a halide in r²SCAN is typically 25 to 35% too narrow, by our tests."], "caution": "Some of these results are doubtful; see the notes after them.", "structure": {"cell": {"a": 5.801, "b": 15.696, "c": 8.803, "beta": 106.2}, "sites": [["Sr", "4e", 0, 0.0732, 0.25], ["Zr", "8f", 0.1866, 0.3487, 0.0855], ["F", "4e", 0, 0.3127, 0.25], ["F", "4e", 0, 0.8031, 0.25], ["F", "8f", 0.1325, 0.3634, 0.5693], ["F", "8f", 0.134, 0.2116, 0.0699], ["F", "8f", 0.1906, 0.0595, 0.0293], ["F", "8f", 0.2441, 0.4454, 0.2367]], "relaxed_in": "r²SCAN", "starting_structure": "a guess, made by putting other elements into another crystal's structure, and relaxing or resizing it with learned potentials"}, "values": {"bulk_modulus_GPa": 42.2, "shear_modulus_GPa": 19.7, "young_modulus_GPa": 51.0, "poisson_ratio": 0.3, "elastically_stable": true, "elastic_constants_GPa": {"C11": 70.9, "C12": 23.1, "C13": 45.3, "C22": 62.6, "C23": 26.4, "C33": 62.0, "C44": 12.1, "C55": 57.4, "C66": 17.0, "C15": -5.7, "C25": 4.1, "C35": -11.8, "C46": -5.1}, "density_g_per_cm3": 3.97, "hydrostatic_bulk_modulus_GPa": 41.6, "bulk_modulus_bounds_GPa": [41.6, 42.8], "shear_modulus_bounds_GPa": [15.3, 24.0], "universal_anisotropy_index": 2.9, "bulk_over_shear_modulus": 2.15, "young_moduli_along_x_y_z_GPa": [37.4, 49.6, 29.0], "linear_compressibilities_along_x_y_z_per_TPa": [5.96, 10.5, 7.57], "longitudinal_sound_speed_km_per_s": 4.15, "transverse_sound_speed_km_per_s": 2.23, "mean_sound_speed_km_per_s": 2.48, "debye_temperature_K": 301, "minimum_lattice_thermal_conductivity_W_per_m_K": 0.79}, "ground_state": {"method": "r²SCAN", "program": "dft", "energy_above_hull_meV_per_atom": 26, "magnetic_order": "none"}, "notes_on_the_results": {"notes": ["The crystal is so anisotropic that its polycrystal's shear modulus, and what follows from that, is only a rough guide."]}, "run_times": {"this_property": ["r²SCAN relaxation in a fixed cell for the elastic constants, 9 runs (26 atoms, 48 k-points): from 14 s (3 steps) to 28 s (6 steps) on 16 vCPUs (AMD EPYC), summing to 3.4 min."]}}